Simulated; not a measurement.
{"formula": "Sc2AgSe", "space_group": "Cmcm", "property": "plasma frequency and Fermi velocity", "method": {"name": "r²SCAN", "program": "The DFT code and BoltzTraP2 26.3.1", "known_error": "In our tests on 28 metals, its plasma frequencies missed the measured ones by 13% in the median and were mostly too high, most of all in the magnets Fe and FeSn, at 1.7 and 2.6 times the measured."}, "notes": ["BoltzTraP2 interpolated the bands from 585 irreducible k-points. The sums over the Fermi surface are at 300 K, without spin–orbit coupling. The plasma frequency is Drude's, unscreened. All electrons are taken to have one mean free path λ, which isn't calculated. Correlations that make electrons heavier are left out."], "structure": {"cell": {"a": 3.805, "b": 21.878, "c": 3.97}, "sites": [["Sc", "4c", 0, 0.0701, 0.25], ["Sc", "4c", 0, 0.3182, 0.25], ["Ag", "4c", 0, 0.4553, 0.25], ["Se", "4c", 0, 0.193, 0.25]], "relaxed_in": "r²SCAN", "starting_structure": "a guess, made by putting other elements into a known structure and scaling its cell"}, "values": {"plasma_frequency_eV": 3.18, "rms_fermi_velocity_1e5_m_per_s": 3.94, "resistivity_times_mean_free_path_1e-16_ohm_m2": 19.8, "lowest_plasma_frequency_eV": 1.88, "highest_plasma_frequency_eV": 3.87, "resistivity_times_mean_free_path_along_best_axis_1e-16_ohm_m2": 13.8, "resistivity_times_mean_free_path_along_worst_axis_1e-16_ohm_m2": 50.9}, "ground_state": {"method": "r²SCAN", "program": "dft", "energy_above_hull_meV_per_atom": 37, "magnetic_order": "none"}, "notes_on_the_results": {"notes": ["The plasma frequency is 3.87 eV along a, 3.45 along c and 1.88 along b, with a root mean square of 3.18. On their own k-mesh, these sums have 0.51 states per eV and atom at the Fermi level.", "The resistivity times λ is 13.8 × 10⁻¹⁶ Ω m² along a, 16.9 along c and 50.9 along b, with a harmonic mean of 19.8."]}, "run_times": {"this_property": ["r²SCAN single point with band energies (8 atoms, 280 k-points, bands at 96 k-points): 21 s on 4 vCPUs (Intel Xeon).", "r²SCAN single point with band energies, 4 runs (8 atoms, 280 k-points): from 11 s (bands at 258 k-points) to 17 s (bands at 320 k-points) on 16 vCPUs (AMD EPYC), summing to 55 s.", "BoltzTraP2, band interpolation and Boltzmann transport, 3 runs (8 atoms): from 3 s (8 bands, 258 irreducible k-points) to 4 s (8 bands, 585 irreducible k-points) on 4 vCPUs (Intel Xeon), summing to 11 s.", "Together these used 17 vCPU-minutes."]}}